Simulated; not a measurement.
{"formula": "Y2Ag3Ga", "space_group": "Pmm2", "property": "Bader charges", "method": {"name": "r²SCAN, with Bader's analysis of the density", "program": "our DFT code", "known_error": "In our tests on over 100 crystals, our DFT code's and VASP's mean charges of an element differed by 0.01 e in the median, and by about 0.3 e at most, in perchlorates, where our DFT code's match a calculation with all the electrons."}, "notes": ["Sites are numbered by element in the order of the structure's list, and are given only where an element's atoms differ by 0.05 e or more.", "A Bader charge is not an oxidation state: in a salt it's usually smaller, and in an alloy it also counts how the atoms share the space.", "Our own script averages the atoms' charges, and gives any maximum of the density on a bond between two like atoms of a non-metal or metalloid to those atoms.", "Electrons between the atoms, as in an electride, count as an atom's unless the density has a maximum there."], "values": {"mean_charges_e": {"Y": 1.68, "Ag": -0.89, "Ga": -0.68}, "charges_of_unlike_sites_e": {"Ag1": -0.94, "Ag2": -0.87, "Ag3": -0.87}, "mean_basin_volumes_Å3": {"Y": 16.5, "Ag": 24.6, "Ga": 22.6}}, "structure": {"cell": {"a": 3.464, "b": 4.574, "c": 8.158}, "sites": [["Y", "1a", 0, 0, 0], ["Y", "1b", 0, 0.5, 0.4977], ["Ag", "1c", 0.5, 0, 0.3241], ["Ag", "1c", 0.5, 0, 0.6609], ["Ag", "1d", 0.5, 0.5, 0.843], ["Ga", "1d", 0.5, 0.5, 0.1679]], "relaxed_in": "r²SCAN", "starting_structure": "a guess, made by putting other elements into a known structure and scaling its cell"}, "ground_state": {"method": "r²SCAN", "program": "our DFT code", "energy_above_hull_meV_per_atom": 48, "magnetic_order": "none"}, "run_times": {"this_property": ["Our DFT code, r²SCAN single point with Bader charges (6 atoms, 720 k-points): 39 s on 4 vCPUs (AMD EPYC)."]}}